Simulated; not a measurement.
{"what": "One Ar atom of 50 eV hits amorphous SiO₂ with 1.4 free OH per nm², at 55° from the normal, as an ion from a plasma would", "aimed_at": "point 1 of an evenly scattered sequence, travelling at 198° from the x axis", "series": "Other records change one of the energy, the projectile, the angle, the aim and the surface.", "method": "Born–Oppenheimer dynamics on r²SCAN forces from plane-wave PAW DFT in VASP, at a cutoff of 400 eV, with the PAW files O_GW_new, Si_GW, H_GW and Ar_GW, the Γ point, Gaussian smearing of 0.08 eV and no dipole correction. Our script moved the atoms by velocity Verlet, with a varying time step. The slab was relaxed in r²SCAN, to forces of 0.12 eV/Å, and starts at rest, with no thermal or zero-point motion. The Ar arrives as a neutral atom with 50 eV far from the surface, and stands for an ion that has been neutralised on its way in. The atoms at the slab's back are on weak springs, with friction and a mass of at least 16 daltons, so that they take up the shock as a deep solid would. Atoms over 6.8 Å to the side of the first contact have a weaker friction, which takes up what would have spread sideways, unless the projectile has touched them or they're off their sites. Spin-polarised states are tried as atoms come loose. They're also tried every 70 steps while a bond is broken. From 444 fs on, up to 32 more trials come every four steps while a recoil of B, C, N, O, S, Se, Mo or W that has been torn from its bonds has no moment, or has come back with a high spin (when a lower one is tried), and up to 20 of them every ten steps while a bond is broken and there's no spin. A torn recoil counts as loose. If a trial's state is lower, and the atom or group that gains the moment is loose, that gets the difference back as motion, having been pulled back by too high a state. Otherwise the difference is lost. Whatever comes clear of the slab is taken out of the cell, and its energy is corrected for the rest of its way by calculating it and the slab apart. The run ends 60 fs after the last atom had 1 eV or was on its way out, or at a limit of time or steps. It goes on for up to 510 fs after the hardest collision while a halogen, or a projectile heavier than He, is driven in and most of the energy is potential, since it may then rebound. If a bond has changed, an atom other than H is over 2 Å from its place, or the slab has gained or lost an atom, it's then relaxed with its back held, which is a sudden quench.", "surface": "The slab was cut from a glass that the learned potential PET-MAD-S 1.6 quenched from the melt, and that r²SCAN+rVV10 relaxed to zero stress. Its lower part is held, and the cut bonds there are capped with H or OH. That potential chose which silanols to condense, and annealed the top, and r²SCAN+rVV10 then chose among several forms. This is one patch of 1.5 nm² of one glass, whose sites differ from each other and from other patches'. It has strained small rings, and hollows about 5 Å deep. Its two silanols are a vicinal pair, with no hydrogen bond. One top Si is strongly flattened, and may be unusually reactive. For this impact it was repeated sideways, to 2 times the area. The cell is Si₅₈O₁₁₆H₁₆, over 290 Å², and 10.0 Å thick. Here only 38 atoms count as its back, and the rest are free.", "known_errors": "This is one trajectory, and no yield or mean. The first collision changes smoothly with the aim and the energy, but what leaves and what damage stays can change wholly with a shift of a few tenths of an Å, as a real surface's vibrations would bring. The surface is undamaged, where one under a plasma is soon disordered. The electrons stay in their ground state, so an ion's neutralisation energy and any heating of the electrons are left out. Along the part of its path that lies no more than 1 Å outside the slab, Lindhard and Scharff's formula puts the projectile's loss to them at 4.7 eV (9% of its energy), which is only a rough guide for so slow an atom, and ignores the slab's gap, which should lessen it. The usual cells' sizes and frictions were tested with the learned potential NEP89 and a ZBL repulsion, on 780 impacts of Ar at 25 to 75 eV on 13 surfaces, against cells of about 800 to 1,500 atoms, which for the amorphous ones were wider but no deeper. The projectile's fate was the same in 97%, and the energy that it kept differed by a mean 0.4% of the impact's. Where either cell lost an atom off its top, both lost as many in about 70%. The counts of broken bonds differed by 28% of their mean. This sort of impact hasn't been checked against measurements.", "doubts": ["Some of these results are doubtful; see the notes after them."], "depths": "Depths count down from the host's top, which is the highest atom of its own elements in the slab at rest, outside any loose molecule, and are negative above that. Bonds are judged by distance.", "first_atoms_near_the_line_of_flight_in_r²SCAN": [{"atom": "O", "depth_Å": 3.6, "off_the_line_by_Å": 1.36, "bonded_to": "2 Si", "its_shortest_bond_Å": 1.64, "Bader_charge_e": -1.62}, {"atom": "O", "depth_Å": 4.16, "off_the_line_by_Å": 1.6, "bonded_to": "2 Si", "its_shortest_bond_Å": 1.62, "Bader_charge_e": -1.62}, {"atom": "O", "depth_Å": 3.37, "off_the_line_by_Å": 1.87, "bonded_to": "2 Si", "its_shortest_bond_Å": 1.63, "Bader_charge_e": -1.62}, {"atom": "Si", "depth_Å": 4.14, "off_the_line_by_Å": 1.02, "bonded_to": "4 O", "its_shortest_bond_Å": 1.61, "Bader_charge_e": 3.23}], "outcome_in_r²SCAN": "The Ar hasn't left by the end, when it's 0.5 Å above the host's top, with 0.6 eV of kinetic energy. Once relaxed it lies 0.2 Å beneath the host's top, 3.50 Å from the nearest O. Nothing leaves within 535 fs. Once relaxed, atoms of the slab that have moved by over 1 Å: 3 Si, 3 O and 3 H (the deepest began 4.1 Å beneath the host's top), of which 1 took a like atom's place. The furthest move is 4.15 Å. Bonds between its remaining atoms that are broken: 4 Si–O. New ones: 4 Si–O (1.60 to 1.87 Å).", "the_trajectory_in_r²SCAN": {"fs": 535, "steps": 400, "the_projectile's_greatest_depth_Å": 3.45, "its_closest_approaches_Å": {"H": 2.96, "O": 1.45, "Si": 1.69}, "greatest_kinetic_energy_of_one_of_the_slab's_atoms_eV": {"O": {"in_the_trajectory": 19.61, "from_a_head-on_collision_of_two_free_atoms": 40.84}, "Si": {"in_the_trajectory": 4.36, "from_a_head-on_collision_of_two_free_atoms": 48.48}, "H": {"in_the_trajectory": 0.31, "from_a_head-on_collision_of_two_free_atoms": 4.8}}, "where_the_energy_is_at_the_end_eV": {"the_motion_of_all_that_left": 0.0, "the_motion_of_all_that_stayed": 7.78, "potential_energy": 11.05, "taken_up_by_friction": 32.35, "lost_by_the_total's_error": -1.17}, "some_steps": {"columns": ["fs", "the projectile's depth, Å", "its kinetic energy, eV", "its nearest atom, Å", "the slab's kinetic energy, eV", "the potential energy, eV"], "rows": [[0.8, -2.67, 50.02, "O 3.34", 0.0, -0.02], [5.0, -2.29, 49.97, "O 2.93", 0.0, 0.04], [9.2, -1.92, 49.78, "O 2.63", 0.01, 0.21], [13.4, -1.55, 49.57, "O 2.47", 0.02, 0.41], [17.6, -1.19, 49.53, "O 2.50", 0.05, 0.42], [21.8, -0.83, 49.57, "O 2.70", 0.08, 0.34], [26.0, -0.48, 49.51, "O 2.53", 0.08, 0.39], [30.2, -0.13, 49.5, "O 2.52", 0.08, 0.38], [55.5, 1.9, 45.23, "O 1.92", 0.81, 3.91], [74.7, 2.76, 16.48, "O 1.46", 12.87, 20.65], [85.9, 2.87, 3.9, "Si 2.00", 26.02, 19.98], [301.3, 2.7, 1.0, "O 2.70", 11.71, 19.52], [508.3, -0.18, 0.5, "O 2.98", 7.26, 12.23]]}}, "the_hardest_collision": {"about": "The step with the greatest force on the projectile, before anything had left. Its potential energy counts from the slab at rest and the projectile far away, and is a single point in each method on r²SCAN's structures.", "fs": 74.7, "depth_Å": 2.76, "nearest_atom": "O", "distance_Å": 1.46, "r²SCAN_force_eV_per_Å": 37.9, "the_projectile's_kinetic_energy_eV": 16.48, "potential_energy_eV": {"r²SCAN": 20.68, "r²SCAN+rVV10": 20.45, "PBEsol": 19.55, "RPBE": 21.31}, "the_methods'_spread": "1.76 eV, which is 4% of the impact's energy"}, "afterwards": {"about": "The slab was relaxed in r²SCAN to forces of 0.05 eV/Å, which can leave a few tenths of an eV of strain. The lasting energy is that of this slab over the untouched slab's and the free projectile's. The other methods' are single points on r²SCAN's structures. Each atom's places are those of its periodic image that began nearest the first contact, which needn't be the one that was pushed.", "lasting_energy_eV (negative is downhill)": {"r²SCAN": 5.15, "r²SCAN+rVV10": 5.11, "PBEsol": 4.97, "RPBE": 4.54}, "methods_on_its_sign": "they agree", "starting_places_with_no_like_atom_within_1_Å": "3 Si, 2 O and 3 H", "the_projectile's_place": "-6.57 -2.97 -0.19", "the_furthest_moves_of_over_1_Å": ["O from -9.39 -2.59 -2.70 to -12.97 -2.75 -0.61", "O from -1.45 9.53 -0.99 to -1.32 7.32 1.27", "H from -0.01 -8.55 -0.50 to -0.59 -10.70 0.31", "Si from -1.45 8.03 -1.71 to -1.39 7.60 -0.23", "H from -7.87 0.26 0.15 to -6.68 1.10 0.17", "O from -10.72 -2.35 -0.69 to -10.77 -2.90 -2.03", "Si from -10.24 -3.58 -1.69 to -10.80 -4.53 -2.06", "H from -0.20 3.49 -0.50 to -1.05 2.76 -0.28", "Si from -9.10 -1.91 -4.14 to -9.33 -1.38 -4.97"]}, "starting_structure": {"about": "36 atoms at and beneath the first contact, relaxed in r²SCAN. All places are in Cartesian Å, with x and y from the aim, and z from the host's top. The line of flight crosses x = y = 0 at z = 2.08.", "cell": [[11.864, 12.041, 0.0], [-12.232, 12.041, 0.0], [0.0, 0.0, 24.0]], "r²SCAN_gap_on_these_k-points_eV": 5.86, "atoms": ["O -0.26 2.53 -0.36", "O 0.34 0.05 -0.64", "O 1.33 -2.35 -0.69", "O -1.27 -2.51 -0.99", "O -2.42 -5.01 -1.08", "Si 0.76 1.56 -1.16", "Si 0.03 -1.46 -1.21", "O 0.35 -4.40 -1.65", "Si -1.27 -4.01 -1.71", "Si -3.69 -5.77 -1.87", "O -5.60 3.26 -2.39", "O -4.50 -4.56 -2.62", "O -0.20 -1.15 -2.79", "O 0.59 1.72 -2.79", "Si -6.34 2.09 -3.28", "O -1.62 -4.15 -3.35", "O -5.73 0.55 -3.39", "O -1.20 3.53 -3.41", "O -5.45 -2.17 -3.60", "Si -5.49 -3.81 -3.69", "Si 0.19 2.83 -3.90", "O 0.57 -3.23 -4.20", "Si -6.14 -0.81 -4.22", "Si 0.23 -1.64 -4.25", "Si -0.39 -4.51 -4.36", "O -3.61 2.99 -4.38", "O 1.67 -0.95 -4.55", "O -5.04 -4.29 -5.18", "O -0.95 -1.48 -5.32", "O -0.01 2.28 -5.41", "O -5.69 -0.58 -5.77", "O -3.10 -0.32 -6.02", "O -3.09 -2.91 -6.30", "Si -2.17 -1.59 -6.37", "O -4.58 1.76 -6.55", "Si -4.52 0.16 -6.65"]}, "notes_on_the_results": {"doubts": ["The total energy rose by up to 1.17 eV (2% of the impact's energy).", "The run reached its limit of steps at 535 fs, while an atom was still fast or loose or might rebound, so more might yet have happened."]}, "run_times": ["r²SCAN relaxation in VASP, 2 runs (190 atoms): 3,736 to 6,048 s each on 32 vCPUs (Intel Xeon).", "single points of a free atom or molecule in VASP, in several spin states (r²SCAN) (1 atoms): 32 s on 16 vCPUs (AMD EPYC).", "a leg of a r²SCAN trajectory in VASP, 10 runs (191 atoms): 7,304 to 12,982 s each on 32 vCPUs (AMD EPYC, Intel Xeon).", "single points in VASP (r²SCAN, r²SCAN+rVV10, PBEsol, RPBE), 3 runs (190 to 191 atoms): 656 to 826 s each on 32 vCPUs (AMD EPYC, Intel Xeon).", "single points of a free atom or molecule in VASP, in several spin states (r²SCAN, r²SCAN+rVV10, PBEsol, RPBE) (1 atoms): 54 s on 16 vCPUs (AMD EPYC).", "r²SCAN relaxation in VASP, after an impact, 2 runs (191 atoms): 1,617 to 7,446 s each on 32 vCPUs (Intel Xeon).", "r²SCAN single point in VASP, with Bader's charges by critic2 (190 atoms): 335 s on 32 vCPUs (AMD EPYC)."]}